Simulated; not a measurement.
{"material": "Pnma Ca₃SiO(110) on P6₃/mmc MoS₂(0001)", "family": "junctions of semiconductors and insulators", "design": {"substrate": "MoS2", "film": "Ca3SiO", "fit": 1}, "method": "One abrupt interface between two stoichiometric slabs in vacuum, at 0 K, with the film strained to the substrate. Indices are on the axes of each space group's standard setting. Each crystal was relaxed beforehand in r²SCAN+rVV10 in VASP. The learned potential PET-MAD ranked its faces and endings, and with D3 chose the arrangement, and but for magnetic metals and some other magnets set the film's thinning and inner displacements and each slab's far face, which DFT holds as they are. r²SCAN+rVV10 in our DFT code (PAW, 480 eV, dipole correction) relaxed up to 6 Å on each side of the interface, and the same atoms of each slab alone, for up to three pairs of endings. The values are those of the pair with the highest work of separation less the cost of its two cuts, which is the potential's. Band edges are those of the unstrained bulk crystals in HSE06, plus any spin–orbit shift from r²SCAN in VASP, lined up by the atoms' potentials in each slab's middle, and followed to the interface along any field there.", "check_against_measurements": {"summary": "The valence offsets were compared with published measurements on 103 pairs, whatever face was measured, and the conduction offsets on 40, many of them derived from measured gaps. They were 0.91 and 0.93 eV off (root mean square). Half of the valence offsets were within 0.38 eV, but 19 missed by over 1 eV, and the worst by 3.9 eV. Sorted afterwards, those with a face that is said to be made neutral by a partly filled plane, or with a warning of a field, did no better than predicting no change, and those with a gap of over 6 eV were about 1.2 eV off. The work and the dipole are unchecked. About a fifth of the library was added after this comparison: most of its magnets, ordered alloys and semimetals, every crystal of over 24 atoms, and those with Pr, Nd or a noble gas.", "properties": {"valence offset": {"bar": "missed, with a mean error in a change of 0.92 eV, against a bar of 0.35 and 1.76 for predicting no change", "least_change_taken_as_resolved": "0.95 eV"}, "conduction offset": {"bar": "missed, with a mean error in a change of 0.70 eV, against a bar of 0.35 and 1.42 for predicting no change", "least_change_taken_as_resolved": "0.95 eV"}}}, "warnings": ["Nothing tests whether the two crystals would react, or whether this interface could be grown. Other faces, endings or oxygen contents can give very different values."], "caution": "Some of these results are doubtful; see the notes after them.", "substrate": {"formula": "MoS2", "space_group": "P6_3/mmc", "lattice_lengths_A": [3.175, 3.175, 12.402], "face": "(0001)", "cells_in_the_ending": 1, "outer_planes_before_relaxing": "S, Mo at 1.6 Å", "hse06_gap_eV": 1.45, "r2scan_rvv10_gap_without_spin_orbit_coupling_eV": 1.01, "spin_orbit_coupling_included": true, "bare_ionisation_energy_eV": 5.73, "bare_electron_affinity_eV": 4.29}, "film": {"formula": "Ca3SiO", "space_group": "Pnma", "lattice_lengths_A": [6.632, 9.374, 6.652], "face": "(110)", "cells_in_the_ending": 1, "outer_planes_before_relaxing": "Ca₃Si, O₂ at 1.4 Å, Ca₆Si₂ at 2.8 Å", "note": "The lattice lengths are the unstrained crystal's, and the bare levels the strained film's.", "hse06_gap_eV": 0.55, "r2scan_rvv10_gap_without_spin_orbit_coupling_eV": 0.27, "spin_orbit_coupling_included": false, "bare_ionisation_energy_eV": 2.49, "bare_electron_affinity_eV": 1.94}, "fit": "1 cell of Ca₃SiO(110) on 8 of MoS₂(0001), with [001] along [11-20], in 69.8 Å² and 186 atoms; the film is strained by −4.2% and −4.5% in the plane and +2.4% along its normal", "values": {"valence_offset_eV": 1.29, "conduction_offset_eV": 0.39, "work_of_separation_J_per_m2": 0.83, "shortest_distance_across_A": 2.34, "interface_dipole_eV": -1.96, "alignment": "staggered (type II), with the lower conduction edge in MoS₂ and the higher valence edge in Ca₃SiO"}, "standard_errors": {"work_of_separation_J_per_m2": 0.01, "valence_offset_eV": 0.2, "conduction_offset_eV": 0.2, "interface_dipole_eV": 0.2}, "definitions": {"valence_offset_eV": "The film's valence edge less the substrate's.", "conduction_offset_eV": "The film's conduction edge less the substrate's.", "work_of_separation_J_per_m2": "The energy to part the interface into two relaxed slabs, with the film still strained.", "shortest_distance_across_A": "The shortest distance between an atom of the substrate and one of the film.", "interface_dipole_eV": "How far joining raises the film's levels against the substrate's, from where a common vacuum level puts them.", "standard_errors": "Rough allowances for tied endings, a field in a slab, charge in r²SCAN's bands or a semimetal's gap on the k-mesh. They aren't statistical, and leave out the method's own error."}, "search": ["the learned potential PET-MAD, with D3's dispersion, relaxed 48 placings of 3 pairs of endings, and has a work of separation of 1.10 J/m² for this one", "MoS₂ ends, before relaxing and in one cell of its face, in S, Mo at 1.6 Å", "Ca₃SiO ends, before relaxing and in one cell of its face, in Ca₃Si, O₂ at 1.4 Å, Ca₆Si₂ at 2.8 Å"], "other_endings": ["in the same DFT with Ca₃SiO ending in Ca₃Si, O₂ at 1.5 Å, Ca₆Si₂ at 2.8 Å, which ranks 0.02 J/m² behind: valence offset +1.28 eV, conduction offset +0.39 eV, dipole −1.96 eV and work of separation 0.82 J/m² (its joined cell's furthest atom, of Ca, moved 0.81 Å; less sure, for charge in r²SCAN's own bands and states deep in a bare slab's gap)", "in the same DFT with Ca₃SiO ending in Ca₃Si, O₂ at 1.4 Å, Ca₆Si₂ at 2.7 Å, which ranks 0.03 J/m² behind: valence offset +1.28 eV, conduction offset +0.38 eV, dipole −1.91 eV and work of separation 0.81 J/m² (its joined cell's furthest atom, of Ca, moved 1.41 Å; less sure, for charge in r²SCAN's own bands and a rearranged joined cell)", "another pair of endings ties with the first, in this ranking or in the potential's alone, so its values could have come first"], "bonding": "shortest distance across 2.34 Å (Si–S, the film's atom first); contacts within 1.17 times their covalent radii and 0.7 Å of both atoms' shortest: Si–S 1.4 per nm² at 2.34 Å, Ca–S 10.0 per nm² at 2.73–3.13 Å", "structure": {"cell_A": [[6.35, 0.0, 0.0], [0.0, 10.998, 0.0], [0.0, 0.0, 64.0]], "symbols": "S Mo S S Mo S S Mo S S Mo S S Mo S S Mo S S Mo S S Mo S S Mo S S Mo S S Mo S S Mo S S Mo S S Mo S S Mo S S Mo S S Mo S S Mo S S Mo S S Mo S S Mo S S Mo S S Mo S S Mo S S Mo S S Mo S S Mo S S Mo S S Mo S S Mo S S Mo S S Mo S Ca Ca Si Ca O O Ca Ca Si Ca Ca Si Ca Ca O O Ca Ca Si Ca Ca Si Ca Ca O O Ca Ca Si Ca Ca Si Ca Ca O O Ca Ca Si Ca Ca Si Ca Ca O O Ca Ca Si Ca Ca Si Ca Ca O O Ca Ca Si Ca Ca Si Ca Ca O O Ca Ca Si Ca Ca Si Ca Ca O O Ca Ca Si Ca Ca Si Ca Ca O O Ca Si Ca Ca", "substrate_atoms": 96, "positions_from_the_learned_potential_A": [[1.59, 0.92, 7.69], [6.35, 1.83, 9.24], [1.59, 0.92, 10.8], [-0.0, 1.83, 13.85], [1.59, 0.92, 15.4], [-0.0, 1.83, 16.96], [1.59, 0.92, 20.05], [-0.0, 1.83, 21.61], [1.59, 0.92, 23.16], [0.02, 1.82, 26.12], [1.58, 0.92, 27.72], [0.02, 1.85, 29.29], [4.76, 0.92, 7.69], [3.17, 1.83, 9.24], [4.76, 0.92, 10.8], [3.17, 1.83, 13.85], [4.76, 0.92, 15.4], [3.17, 1.83, 16.96], [4.76, 0.92, 20.05], [3.17, 1.83, 21.61], [4.76, 0.92, 23.16], [3.19, 1.83, 26.16], [4.8, 0.94, 27.71], [3.19, 1.81, 29.25], [3.17, 3.67, 7.69], [1.59, 4.58, 9.24], [3.17, 3.67, 10.8], [1.59, 4.58, 13.85], [3.17, 3.67, 15.4], [1.59, 4.58, 16.96], [3.17, 3.67, 20.05], [1.59, 4.58, 21.61], [3.17, 3.67, 23.16], [1.61, 4.59, 26.13], [3.2, 3.68, 27.7], [1.55, 4.58, 29.22], [1.59, 6.42, 7.69], [6.35, 7.33, 9.24], [1.59, 6.42, 10.8], [-0.0, 7.33, 13.85], [1.59, 6.42, 15.4], [-0.0, 7.33, 16.96], [1.59, 6.42, 20.05], [-0.0, 7.33, 21.61], [1.59, 6.42, 23.16], [6.34, 7.34, 26.15], [1.62, 6.43, 27.7], [0.01, 7.37, 29.2], [6.35, 3.67, 7.69], [4.76, 4.58, 9.24], [6.35, 3.67, 10.8], [4.76, 4.58, 13.85], [6.35, 3.67, 15.4], [4.76, 4.58, 16.96], [6.35, 3.67, 20.05], [4.76, 4.58, 21.61], [6.35, 3.67, 23.16], [4.77, 4.6, 26.14], [0.01, 3.63, 27.68], [4.84, 4.6, 29.24], [4.76, 6.42, 7.69], [3.17, 7.33, 9.24], [4.76, 6.42, 10.8], [3.17, 7.33, 13.85], [4.76, 6.42, 15.4], [3.17, 7.33, 16.96], [4.76, 6.42, 20.05], [3.17, 7.33, 21.61], [4.76, 6.42, 23.16], [3.17, 7.34, 26.14], [4.71, 6.44, 27.73], [3.12, 7.27, 29.41], [3.17, 9.17, 7.69], [1.59, 10.08, 9.24], [3.17, 9.17, 10.8], [1.59, 10.08, 13.85], [3.17, 9.16, 15.4], [1.59, 10.08, 16.96], [3.17, 9.16, 20.05], [1.59, 10.08, 21.61], [3.17, 9.16, 23.16], [1.62, 10.08, 26.16], [3.16, 9.12, 27.75], [1.59, 10.1, 29.3], [6.35, 9.17, 7.69], [4.76, 10.08, 9.24], [6.35, 9.17, 10.8], [4.76, 10.08, 13.85], [-0.0, 9.16, 15.4], [4.76, 10.08, 16.96], [-0.0, 9.16, 20.05], [4.76, 10.08, 21.61], [-0.0, 9.16, 23.16], [4.76, 10.07, 26.17], [0.03, 9.19, 27.7], [4.81, 10.1, 29.23], [1.38, 4.18, 56.01], [5.43, 6.83, 56.31], [2.38, 6.87, 56.2], [1.35, 9.61, 56.27], [2.59, 10.56, 54.86], [5.85, 5.04, 54.98], [4.33, 0.58, 54.16], [0.82, 6.26, 53.57], [2.51, 3.14, 53.42], [2.93, 8.69, 53.68], [5.86, 3.37, 53.4], [5.87, 8.87, 53.62], [3.94, 5.68, 53.77], [1.22, 0.42, 53.34], [5.71, 1.38, 52.3], [2.6, 6.87, 52.23], [4.02, 2.25, 51.02], [1.07, 7.94, 50.89], [5.73, 5.03, 50.83], [5.52, 10.5, 50.96], [2.42, 5.02, 50.87], [2.55, 10.53, 50.73], [4.21, 7.62, 50.82], [0.88, 2.21, 50.69], [2.56, 3.19, 49.48], [5.74, 8.69, 49.48], [4.25, 4.18, 48.27], [1.0, 9.71, 48.2], [2.59, 6.86, 48.11], [2.75, 1.36, 48.09], [5.92, 6.86, 48.09], [5.77, 1.37, 48.07], [4.18, 9.51, 47.99], [1.08, 4.05, 47.92], [5.74, 5.03, 46.71], [2.56, 10.53, 46.71], [4.05, 6.0, 45.49], [0.95, 0.54, 45.42], [5.71, 8.69, 45.34], [5.56, 3.19, 45.33], [2.39, 8.7, 45.32], [2.54, 3.2, 45.3], [4.12, 0.35, 45.22], [0.88, 5.88, 45.15], [2.56, 6.86, 43.94], [5.74, 1.36, 43.93], [4.25, 7.84, 42.72], [1.0, 2.38, 42.65], [2.59, 10.52, 42.57], [2.75, 5.03, 42.55], [5.92, 10.53, 42.54], [5.77, 5.04, 42.53], [4.18, 2.19, 42.45], [1.08, 7.72, 42.38], [5.74, 8.7, 41.16], [2.56, 3.2, 41.16], [4.05, 9.67, 39.95], [0.95, 4.21, 39.88], [5.71, 1.36, 39.79], [5.56, 6.86, 39.78], [2.39, 1.37, 39.77], [2.54, 6.87, 39.76], [4.12, 4.02, 39.67], [0.88, 9.55, 39.6], [2.56, 10.53, 38.39], [5.74, 5.03, 38.39], [4.3, 0.5, 37.23], [0.88, 6.1, 36.99], [2.6, 3.18, 37.17], [2.68, 8.71, 36.98], [5.97, 3.22, 36.92], [5.74, 8.71, 37.07], [4.04, 5.79, 37.01], [1.15, 0.48, 36.82], [5.76, 1.33, 35.57], [2.53, 6.86, 35.6], [3.9, 2.29, 34.56], [1.2, 8.04, 33.98], [5.67, 4.89, 34.39], [5.6, 10.32, 34.48], [2.31, 4.98, 34.22], [2.63, 10.56, 34.4], [4.34, 7.52, 34.37], [0.75, 2.11, 33.68], [2.5, 3.11, 33.1], [5.63, 8.63, 32.94], [3.23, 3.77, 31.23], [2.77, 6.75, 31.66], [5.87, 6.44, 31.71], [3.82, 9.53, 31.74]], "relaxed_positions_A": [[1.59, 0.92, 7.69], [6.35, 1.83, 9.24], [1.59, 0.92, 10.8], [0.0, 1.83, 13.85], [1.59, 0.92, 15.4], [0.0, 1.83, 16.96], [1.59, 0.92, 20.05], [0.0, 1.83, 21.61], [1.59, 0.92, 23.16], [0.1, 1.83, 26.24], [1.68, 0.96, 27.84], [0.1, 1.86, 29.43], [4.76, 0.92, 7.69], [3.17, 1.83, 9.24], [4.76, 0.92, 10.8], [3.17, 1.83, 13.85], [4.76, 0.92, 15.4], [3.17, 1.83, 16.96], [4.76, 0.92, 20.05], [3.17, 1.83, 21.61], [4.76, 0.92, 23.16], [3.28, 1.87, 26.29], [4.88, 0.97, 27.84], [3.28, 1.85, 29.39], [3.17, 3.67, 7.69], [1.59, 4.58, 9.24], [3.17, 3.67, 10.8], [1.59, 4.58, 13.85], [3.17, 3.67, 15.4], [1.59, 4.58, 16.96], [3.17, 3.67, 20.05], [1.59, 4.58, 21.61], [3.17, 3.67, 23.16], [1.7, 4.62, 26.27], [3.28, 3.71, 27.83], [1.65, 4.61, 29.35], [1.59, 6.42, 7.69], [6.35, 7.33, 9.24], [1.59, 6.42, 10.8], [0.0, 7.33, 13.85], [1.59, 6.42, 15.4], [0.0, 7.33, 16.96], [1.59, 6.42, 20.05], [0.0, 7.33, 21.61], [1.59, 6.42, 23.16], [6.43, 7.35, 26.3], [1.77, 6.48, 27.83], [0.11, 7.37, 29.33], [6.35, 3.67, 7.69], [4.76, 4.58, 9.24], [6.35, 3.67, 10.8], [4.76, 4.58, 13.85], [6.35, 3.67, 15.4], [4.76, 4.58, 16.96], [6.35, 3.67, 20.05], [4.76, 4.58, 21.61], [6.35, 3.67, 23.16], [4.87, 4.66, 26.31], [0.11, 3.63, 27.8], [4.92, 4.64, 29.38], [4.76, 6.42, 7.69], [3.17, 7.33, 9.24], [4.76, 6.42, 10.8], [3.17, 7.33, 13.85], [4.76, 6.42, 15.4], [3.17, 7.33, 16.96], [4.76, 6.42, 20.05], [3.17, 7.33, 21.61], [4.76, 6.42, 23.16], [3.26, 7.38, 26.2], [4.74, 6.53, 27.85], [3.17, 7.27, 29.67], [3.17, 9.17, 7.69], [1.59, 10.08, 9.24], [3.17, 9.17, 10.8], [1.59, 10.08, 13.85], [3.17, 9.16, 15.4], [1.59, 10.08, 16.96], [3.17, 9.16, 20.05], [1.59, 10.08, 21.61], [3.17, 9.16, 23.16], [1.72, 10.1, 26.3], [3.27, 9.1, 27.87], [1.69, 10.12, 29.41], [6.35, 9.17, 7.69], [4.76, 10.08, 9.24], [6.35, 9.17, 10.8], [4.76, 10.08, 13.85], [0.0, 9.16, 15.4], [4.76, 10.08, 16.96], [0.0, 9.16, 20.05], [4.76, 10.08, 21.61], [0.0, 9.16, 23.16], [4.83, 10.1, 26.31], [0.11, 9.21, 27.83], [4.88, 10.12, 29.39], [1.22, 4.09, 56.1], [5.27, 6.75, 56.41], [2.22, 6.79, 56.3], [1.19, 9.52, 56.37], [2.42, 10.47, 54.95], [5.68, 4.96, 55.07], [4.17, 0.5, 54.26], [0.66, 6.18, 53.66], [2.34, 3.06, 53.52], [2.77, 8.61, 53.77], [5.7, 3.29, 53.49], [5.7, 8.78, 53.71], [3.77, 5.6, 53.87], [1.06, 0.34, 53.44], [5.55, 1.3, 52.39], [2.43, 6.78, 52.33], [3.86, 2.17, 51.11], [0.9, 7.86, 50.99], [5.56, 4.95, 50.93], [5.36, 10.42, 51.06], [2.25, 4.94, 50.97], [2.39, 10.45, 50.82], [4.05, 7.54, 50.91], [0.71, 2.13, 50.79], [2.4, 3.11, 49.58], [5.57, 8.61, 49.58], [4.09, 4.09, 48.36], [0.84, 9.63, 48.29], [2.43, 6.77, 48.21], [2.58, 1.28, 48.19], [5.76, 6.78, 48.18], [5.6, 1.29, 48.17], [4.01, 9.43, 48.09], [0.91, 3.97, 48.02], [5.57, 4.95, 46.8], [2.4, 10.44, 46.8], [3.89, 5.92, 45.59], [0.78, 0.46, 45.52], [5.55, 8.61, 45.43], [5.4, 3.11, 45.42], [2.22, 8.61, 45.41], [2.37, 3.12, 45.4], [3.96, 0.27, 45.31], [0.71, 5.8, 45.24], [2.4, 6.78, 44.03], [5.57, 1.28, 44.03], [4.09, 7.76, 42.82], [0.84, 2.3, 42.75], [2.43, 10.44, 42.66], [2.58, 4.95, 42.64], [5.76, 10.45, 42.64], [5.6, 4.96, 42.62], [4.01, 2.1, 42.54], [0.91, 7.64, 42.47], [5.57, 8.61, 41.26], [2.4, 3.12, 41.26], [3.89, 9.59, 40.04], [0.78, 4.13, 39.97], [5.55, 1.28, 39.89], [5.4, 6.78, 39.88], [2.22, 1.28, 39.87], [2.37, 6.79, 39.85], [3.96, 3.93, 39.77], [0.71, 9.47, 39.7], [2.4, 10.45, 38.49], [5.57, 4.95, 38.48], [4.15, 0.4, 37.33], [0.74, 6.0, 37.13], [2.43, 3.11, 37.26], [2.51, 8.63, 37.08], [5.77, 3.13, 37.01], [5.58, 8.61, 37.11], [3.9, 5.73, 37.1], [0.98, 0.41, 36.91], [5.59, 1.25, 35.65], [2.34, 6.77, 35.71], [3.7, 2.19, 34.68], [0.96, 7.92, 34.14], [5.45, 4.81, 34.4], [5.44, 10.26, 34.52], [2.1, 4.88, 34.36], [2.45, 10.46, 34.45], [4.1, 7.47, 34.43], [0.56, 2.04, 33.75], [2.33, 3.03, 33.2], [5.42, 8.53, 32.99], [3.31, 3.76, 31.49], [2.55, 6.66, 31.84], [5.67, 6.5, 31.79], [3.56, 9.45, 31.8]], "largest_force_eV_per_A": 0.046}, "notes_on_the_results": {"known_limit": "An outer plane is only partly filled on Ca₃SiO(110) (which keeps Ca₃Si of a plane of Ca₆Si₂). Such a face's bare levels may be far from a real surface's, and so may the line-up where the crystals hardly bond. The comparison with measurements didn't count these among its partly filled polar planes. Where a line on other endings gives only their values, their warnings weren't printed. Such an ending may have a field, charge in its bands, next to no gap or rearranged atoms, as about half of those in a test of junctions did.", "warnings": ["In the slab of Ca₃SiO, the elements' potentials have shifted from the bulk's by amounts that differ by 0.31 eV, and their mean places its edges.", "Alone, the slab of Ca₃SiO has states deep in its gap, as a face that isn't fully reconstructed does. Its bare levels, the dipole and the work may therefore be far from a real surface's.", "In r²SCAN's narrower gaps the two crystals' bands overlap, so charge that passes between them may make the offsets too small."]}, "run_times": ["structure search with the learned potential PET-MAD and D3 (186 atoms): 505 s on 16 vCPUs (AMD EPYC).", "r²SCAN+rVV10 potentials and edges of a bulk crystal in our DFT code, 2 runs (6 to 20 atoms): 5 to 6 s each on 16 vCPUs (AMD EPYC, Intel Xeon).", "HSE06 band edges of a bulk crystal in our DFT code (6 atoms): 6 s on 16 vCPUs (AMD EPYC).", "HSE06 band edges of a bulk crystal in our DFT code (20 atoms): 9 s on 60 vCPUs (AMD EPYC).", "r²SCAN+rVV10 relaxation of a slab in our DFT code, 9 runs (90 to 186 atoms): 74 to 4,123 s each on 16 vCPUs (AMD EPYC, Intel Xeon).", "r²SCAN+rVV10 single point of a slab in our DFT code, 7 runs (90 to 186 atoms): 43 to 504 s each on 16 vCPUs (AMD EPYC, Intel Xeon)."]}